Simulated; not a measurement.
{"formula": "Cu3SiSeS3", "space_group": "Cm", "property": "Bader charges", "method": {"name": "r²SCAN, with Bader's analysis of the density", "program": "our DFT code", "known_error": "In our tests on over 100 crystals, our DFT code's and VASP's mean charges of an element differed by 0.01 e in the median, and by about 0.3 e at most, in perchlorates, where our DFT code's match a calculation with all the electrons."}, "notes": ["A Bader charge is not an oxidation state: in a salt it's usually smaller, and in an alloy it also counts how the atoms share the space.", "Our own script averages the atoms' charges, and gives any maximum of the density on a bond between two like atoms of a non-metal or metalloid to those atoms.", "Electrons between the atoms, as in an electride, count as an atom's unless the density has a maximum there."], "values": {"mean_charges_e": {"Cu": 0.56, "Si": 2.47, "Se": -0.87, "S": -1.1}, "mean_basin_volumes_Å3": {"Cu": 13.5, "Si": 6.9, "Se": 26.8, "S": 23.6}}, "structure": {"cell": {"a": 7.477, "b": 7.376, "c": 6.444, "beta": 125.28}, "sites": [["Cu", "2a", 0, 0, 0], ["Cu", "4b", 0.0036, 0.2653, 0.523], ["Si", "2a", 0.4891, 0, 0.007], ["Se", "2a", 0.8652, 0, 0.2612], ["S", "2a", 0.3746, 0, 0.2472], ["S", "4b", 0.3753, 0.2375, 0.7679]], "relaxed_in": "r²SCAN", "starting_structure": "a guess, made by putting other elements into another crystal's structure, and relaxing or resizing it with learned potentials"}, "ground_state": {"method": "r²SCAN", "program": "our DFT code", "energy_above_hull_meV_per_atom": 4, "magnetic_order": "none"}, "run_times": {"this_property": ["Our DFT code, r²SCAN single point with Bader charges (8 atoms, 600 k-points): 21 s on 16 vCPUs (AMD EPYC)."]}}